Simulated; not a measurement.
{"formula": "Y6Ru5Ga", "space_group": "Immm", "property": "Bader charges", "method": {"name": "r²SCAN, with Bader's analysis of the density", "program": "our DFT code", "known_error": "In our tests on over 100 crystals, our DFT code's and VASP's mean charges of an element differed by 0.01 e in the median, and by about 0.3 e at most, in perchlorates, where our DFT code's match a calculation with all the electrons."}, "notes": ["Sites are numbered by element in the order of the structure's list, and are given only where an element's atoms differ by 0.05 e or more.", "A Bader charge is not an oxidation state: in a salt it's usually smaller, and in an alloy it also counts how the atoms share the space.", "Our own script averages the atoms' charges, and gives any maximum of the density on a bond between two like atoms of a non-metal or metalloid to those atoms.", "Electrons between the atoms, as in an electride, count as an atom's unless the density has a maximum there."], "values": {"mean_charges_e": {"Y": 1.51, "Ru": -1.6, "Ga": -1.1}, "charges_of_unlike_sites_e": {"Ru1": -1.63, "Ru2": -1.56, "Ru3": -1.61}, "mean_basin_volumes_Å3": {"Y": 14.7, "Ru": 25.7, "Ga": 23.9}}, "structure": {"cell": {"a": 4.83, "b": 6.871, "c": 14.483}, "sites": [["Y", "4g", 0, 0.2386, 0], ["Y", "8l", 0, 0.2553, 0.3293], ["Ru", "2b", 0, 0.5, 0.5], ["Ru", "4i", 0, 0, 0.1668], ["Ru", "4j", 0.5, 0, 0.336], ["Ga", "2c", 0.5, 0.5, 0]], "relaxed_in": "r²SCAN", "starting_structure": "a guess, made by putting other elements into another crystal's structure, and relaxing or resizing it with learned potentials"}, "ground_state": {"method": "r²SCAN", "program": "our DFT code", "energy_above_hull_meV_per_atom": 22, "magnetic_order": "none"}, "run_times": {"this_property": ["Our DFT code, r²SCAN single point with Bader charges (12 atoms, 432 k-points): 13 s on 16 vCPUs (AMD EPYC)."]}}